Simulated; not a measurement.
{"material": "a (111) superlattice of perovskite SrTiO₃ and CaHfO₃, with 2 and 2 planes of cations in turn, stress-free", "wanted": "its energy against competing phases", "series": ["a (111) superlattice of perovskite SrTiO₃ and another oxide, with 2 and 2 planes of cations in turn, stress-free: that oxide changes", "a (111) superlattice of perovskite SrTiO₃ and CaHfO₃, stress-free: the number of planes of each changes"], "method": "Plane-wave PAW DFT in VASP 6.6.1 (a patched build, r10), at 0 K and without spin, in a neutral periodic cell, Sr₄Ca₄Ti₄Hf₄O₂₄. It has a cutoff of 600 eV, mostly the GW potentials, a correction for Pulay stress, and 8 k-points, moved a quarter of a step off Γ. The learned potential PET-MAD searched for distortions from 34 shaken starts, and PBEsol relaxed its lowest 2 minima and went on from the lowest. Each functional relaxed the atoms and the lattice itself, and went on downhill wherever a vibration at Γ was unstable, alone or with a strain, whose stiffness was taken from the learned potential. So only distortions with this cell's period were tried. Each other phase has its own search and relaxations, in a cell and on a k-mesh of its own. HSE06's energies are for the r²SCAN+rVV10 structures, as PBEsol's on a fine k-mesh plus the hybrid's change from it on a coarse one.", "definitions": "A formula unit is that of the undoped host, SrTiO₃, with its share of any added or missing atoms. Energies have no zero-point or thermal part, and no surfaces. A cell's framework is the bonds of the cations on Ti's sites, up to 1.3 times each one's mean length. The cell counts as its phase while it keeps most of the ideal framework's bonds, gains few others, and keeps roughly its shape, so it may be tilted, distorted, or rebuilt around a dopant. Coordinations are Hoppe's effective ones. Other compounds of these elements, which weren't tried, may lie lower.", "known_errors": ["These energies have no check against measurements for such oxides.", "No superlattice has a check against measurements.", "In four cases, finer k-meshes moved these energies by up to 1.5 meV per formula unit (6% of that difference), and HSE06's by up to 4 meV (1% of that one).", "The learned potential slightly favours polar forms. Of the first 135 cells that were searched again from another seed, two ended lower, by 1 and 4 meV per formula unit. "], "a_formula_unit_could_split_into": {"perovskite SrTiO₃": 0.5, "perovskite CaHfO₃": 0.5}, "its energy over the compounds into which it could split, in meV per formula unit": {"r²SCAN+rVV10": 129.9, "PBEsol": 108.0, "LDA": 124.8, "HSE06": 111.0, "methods_agree_on_the_sign": "yes"}, "each_phase_in_r²SCAN+rVV10": {"perovskite": {"space_group": "R3", "a_b_c_A": [3.961, 3.961, 3.961], "volume_per_formula_unit_A3": 62.12, "mean_bond_A_and_coordination": {"Sr": [2.708, 9.9], "Ca": [2.407, 5.9], "Ti": [1.953, 5.6], "Hf": [2.065, 5.9]}, "framework's_bonds": {"ideal": 48, "lost": 0, "new": 0}, "largest_shift_from_an_ideal_site_A": 0.52, "HSE06_gap_eV": 4.65}, "perovskite SrTiO₃": {"space_group": "Cc", "a_b_c_A": [3.899, 3.899, 3.894], "volume_per_formula_unit_A3": 59.2, "mean_bond_A_and_coordination": {"Sr": [2.743, 11.7], "Ti": [1.949, 5.9]}, "framework's_bonds": {"ideal": 24, "lost": 0, "new": 0}, "largest_shift_from_an_ideal_site_A": 0.13, "HSE06_gap_eV": 3.49}, "perovskite CaHfO₃": {"space_group": "Pnma", "a_b_c_A": [3.98, 3.98, 3.971], "volume_per_formula_unit_A3": 62.87, "mean_bond_A_and_coordination": {"Ca": [2.443, 6.4], "Hf": [2.079, 6.0]}, "framework's_bonds": {"ideal": 24, "lost": 0, "new": 0}, "largest_shift_from_an_ideal_site_A": 0.62, "HSE06_gap_eV": 6.17}}, "run_times": ["a search with the learned potential PET-MAD, 3 runs (20 to 40 atoms): 56 to 157 s each on 16 vCPUs (AMD EPYC, Intel Xeon).", "PBEsol relaxation in VASP, 3 runs (40 atoms): 265 to 546 s each on 32 vCPUs (AMD EPYC).", "PBEsol forces on displaced atoms in VASP, 7 runs (40 atoms): 1,289 to 2,703 s each on 32 vCPUs (AMD EPYC, Intel Xeon).", "r²SCAN+rVV10 relaxation in VASP (40 atoms): 874 s on 32 vCPUs (AMD EPYC).", "PBEsol permittivity and Born charges by perturbation theory in VASP, 2 runs (40 atoms): 1,880 to 1,979 s each on 32 vCPUs (AMD EPYC, Intel Xeon).", "r²SCAN+rVV10 forces on displaced atoms in VASP, 5 runs (40 atoms): 774 to 1,501 s each on 32 vCPUs (AMD EPYC, Intel Xeon).", "r²SCAN+rVV10 relaxation under constant forces in VASP, 2 runs (40 atoms): 1,283 to 1,636 s each on 32 vCPUs (AMD EPYC).", "r²SCAN+rVV10 levels on a fine mesh in VASP (40 atoms): 797 s on 32 vCPUs (Intel Xeon).", "PBEsol relaxation under constant forces in VASP, 2 runs (40 atoms): 404 to 417 s each on 32 vCPUs (AMD EPYC).", "PBEsol levels on a fine mesh in VASP, 2 runs (40 atoms): 797 to 1,003 s each on 32 vCPUs (AMD EPYC).", "LDA relaxation in VASP (40 atoms): 628 s on 32 vCPUs (AMD EPYC).", "LDA forces on displaced atoms in VASP, 3 runs (40 atoms): 251 to 1,030 s each on 32 vCPUs (AMD EPYC, Intel Xeon).", "LDA permittivity and Born charges by perturbation theory in VASP (40 atoms): 1,607 s on 32 vCPUs (AMD EPYC).", "LDA relaxation under constant forces in VASP, 2 runs (40 atoms): 210 to 326 s each on 32 vCPUs (AMD EPYC, Intel Xeon).", "LDA levels on a fine mesh in VASP (40 atoms): 990 s on 32 vCPUs (AMD EPYC).", "HSE06 single point in VASP, 3 runs (20 to 40 atoms): 371 to 1,245 s each on 32 vCPUs (AMD EPYC).", "dielectric-dependent hybrid single point in VASP (40 atoms): 1,369 s on 32 vCPUs (AMD EPYC).", "PBEsol relaxation in VASP, 4 runs (20 atoms): 111 to 316 s each on 16 vCPUs (AMD EPYC).", "PBEsol forces on displaced atoms in VASP, 4 runs (20 atoms): 459 to 1,289 s each on 16 vCPUs (AMD EPYC, Intel Xeon).", "r²SCAN+rVV10 relaxation in VASP, 3 runs (20 atoms): 293 to 1,237 s each on 16 vCPUs (AMD EPYC).", "PBEsol permittivity and Born charges by perturbation theory in VASP, 2 runs (20 atoms): 519 to 1,308 s each on 16 vCPUs (AMD EPYC).", "r²SCAN+rVV10 forces on displaced atoms in VASP, 5 runs (20 atoms): 593 to 840 s each on 16 vCPUs (AMD EPYC).", "LDA relaxation in VASP, 2 runs (20 atoms): 231 to 856 s each on 16 vCPUs (AMD EPYC).", "LDA forces on displaced atoms in VASP, 4 runs (20 atoms): 135 to 367 s each on 16 vCPUs (AMD EPYC).", "PBEsol levels on a fine mesh in VASP, 2 runs (20 atoms): 176 to 204 s each on 16 vCPUs (AMD EPYC)."]}